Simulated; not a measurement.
{"title": "Diffusion of Cl through Fe, as an interstitial", "series": ["Cl in elemental metals, between the sites", "Light impurities in Fe, between the sites"], "method": "Plane-wave PAW DFT in VASP 6.6.1, in a neutral periodic cell of the ideal crystal, of fixed size, with no spin–orbit coupling. The crystal is treated as wholly ferromagnetic, even above its Curie point, and RPBE leads since r²SCAN overstates such metals' magnetism. No other magnetic order was tried. The learned potentials PET-OMat-S 1.0 and PET-MAD-S 1.6 proposed structures and shaped the optimiser's steps, and give none of the values. PET-MAD-S 1.6 found no usable interstitial path here. RPBE relaxed them with quicker settings: a coarse 2×2×2 k-mesh, a smearing of 0.2 eV, a cutoff of 400 eV, and softer PAW datasets, some with fewer semicore shells. Those also gave the guest's force constants, by central differences with the host held still. Its final energies are single points at 500 eV, with the recommended or harder datasets, on a 5×5×5 mesh in the coarse mesh's density (Harris's energy), extrapolated from a smearing of 0.1 eV to none. For those each structure was given any symmetry that it had within 0.1 Å, and stretched to those datasets' lattice, which was relaxed at 800 eV. r²SCAN and PBEsol gave single points at those structures on the coarse mesh, stretched to each one's own lattice, and take RPBE's correction for the mesh and its force constants. Each relaxed its own gases and elements.", "search": "Between them the potentials found 8 forms and tried 42 paths. RPBE's runs on those that could matter numbered 4 for single points, 2 for relaxations and 2 for searches for saddles. Each new saddle that converged was followed down to its ends. Twenty random cases were searched again, harder and from another seed but with the same potentials. They gave no path that was over 0.02 eV (1%) lower. The guest may push out a host atom that stays near, but the crystal has no other defect. In a real film, grain boundaries are often much faster than the lattice.", "definitions": "A migration barrier is the highest saddle of the lowest path found on which the guest can travel without end in those directions, over its lowest form. Directions are on the conventional cell's three axes. The diffusivity is a lone interstitial's, from harmonic transition-state theory for each hop found, summed over the crystal's network of them. It counts only the guest's own vibrations, and leaves out the host's, tunnelling, recrossing, expansion, melting and changes of phase. The theory fails where a barrier is under a few kT, and an error of 0.1 eV is 0.75 decades at 400 °C. The activation energy and D₀ are those of the tangent to ln D against 1/kT. The permeability is the interstitials' steady flux times a film's thickness, with 1 bar of each named gas on one side and no guest on the other. It assumes a dilute solution, surfaces in equilibrium with the gases, and that no compound of the guest forms, so under a reactive gas it's only a coefficient, to be scaled down to the guest's real activity. A relaxation volume is the defect's swelling of the crystal at a fixed shape: the rise in the cell's pressure times its volume, over the bulk modulus for an even scaling of the perfect crystal. A free crystal's can differ much where the crystal is anisotropic or its atoms shift under pressure, and a small one even in sign. The strain energy is roughly what the even swelling would release, and hasn't been taken off.", "known_errors": "We found no sound measurement for this sort of guest and host, so these values are unchecked. In tests, a still finer mesh moved barriers by up to 0.04 eV (3%) in eight cases, harder datasets at 600 eV by up to 0.01 eV (1%) in six, and a self-consistent density by as much in five. The fine mesh's own correction can be 0.2 eV (about 10%), so the path that the coarse one chose may not be quite the lowest. The cell's size wasn't tested. Relaxation volumes come from the coarse mesh, and were up to 12% off for five interstitials, and probably about 20% for copper's vacancy, though one doubtful test gave 50%. A hop that seemed to lie well under the highest had only one single point, which can miss its top.", "doubts": ["Some of these results are doubtful; see the notes after them."], "host": {"name": "Fe", "structure": "body-centred cubic", "space_group": "Im-3m (229)", "RPBE lattice constants, Å": [2.862, 2.862, 2.862], "RPBE bulk modulus, under a uniform stretch with no relaxation, GPa": 164, "supercell": "108 sites, about 12 Å or more from their images", "moment, μB per atom": {"RPBE": 2.27, "r²SCAN": 2.71, "PBEsol": 2.08}}, "traps": "In RPBE, a vacancy binds this guest by 4.13 eV. With vacancies in equilibrium, RPBE has only about 10^-18 of the guests as interstitials at 400 °C. So a measured diffusivity would be that much lower, unless the guest moves faster with vacancies, which wasn't calculated. Such traps lower the effective diffusivity, but not the steady permeation by interstitials.", "values": {"migration barrier in all three dimensions, eV": {"static": {"RPBE": 0.19, "r²SCAN": 0.41, "PBEsol": 0.03}, "with zero-point energies": {"RPBE": 0.17, "r²SCAN": 0.4, "PBEsol": 0.02}}, "agreement": "RPBE, r²SCAN and PBEsol put the lowest static barrier from 0.03 to 0.41 eV, a spread of 200% of RPBE's value. Only RPBE is at its own minimum and saddle, which may explain part of that.", "diffusivity": {"log₁₀ D, with D in m²/s": {"100 °C": {"RPBE": -9.5, "r²SCAN": -12.8, "PBEsol": -7.7}, "400 °C": {"RPBE": -8.4, "r²SCAN": -10.3, "PBEsol": -7.5}, "800 °C": {"RPBE": -7.9, "r²SCAN": -9.1, "PBEsol": -7.4}}, "activation energy at 400 °C, eV": {"RPBE": 0.18, "r²SCAN": 0.43, "PBEsol": 0.03}, "log₁₀ D₀ at 400 °C, with D₀ in m²/s": {"RPBE": -7.0, "r²SCAN": -7.1, "PBEsol": -7.3}}, "log₁₀ of the permeability, in atoms m⁻¹ s⁻¹": {"under Cl₂": {"100 °C": {"RPBE": -50.1, "r²SCAN": -39.5, "PBEsol": -46.2}, "400 °C": {"RPBE": -19.9, "r²SCAN": -14.2, "PBEsol": -17.8}, "800 °C": {"RPBE": -5.9, "r²SCAN": -2.3, "PBEsol": -4.5}}, "under HCl and H₂": {"100 °C": {"RPBE": -62.5, "r²SCAN": -52.8, "PBEsol": -58.9}, "400 °C": {"RPBE": -27.0, "r²SCAN": -21.8, "PBEsol": -25.0}, "800 °C": {"RPBE": -10.4, "r²SCAN": -7.2, "PBEsol": -9.2}}}}, "the lowest form, in RPBE": {"form": "The guest lies 1.43 Å from the nearest site, which is one of Fe.", "guest's nearest atoms' distances, Å": {"Fe": [2.0, 2.0, 2.14, 2.14, 2.14, 2.14]}, "guest's Bader charge, e": -0.85, "guest's Bader volume, Å³": 12.4, "guest's moment, μB": 0.0, "change in the cell's moment, μB": -0.1, "quanta of the guest's vibrations, meV": [36, 36, 62], "relaxation volume, Å³": 26.4, "strain energy of the fixed cell, eV": 0.28, "atoms around the guest (x y z from it, Å)": "Fe 0.00 0.00 -2.00; Fe 0.00 0.00 2.00; Fe 1.52 -1.52 0.00; Fe -1.52 1.52 0.00; Fe -1.52 -1.52 0.00; Fe 1.52 1.52 0.00; Fe 2.88 0.00 1.47; Fe 0.00 2.88 1.47; Fe 0.00 -2.88 -1.47; Fe -2.88 0.00 -1.47; Fe 0.00 -2.88 1.47; Fe -2.88 0.00 1.47; Fe 2.88 0.00 -1.47; Fe 0.00 2.88 -1.47"}, "the highest saddle for travel in all three dimensions, in RPBE": {"on a hop in which": "the guest moves 0.71 Å", "form": "The guest lies 1.49 Å from the nearest site, which is one of Fe.", "guest's nearest atoms' distances, Å": {"Fe": [2.0, 2.0, 2.03, 2.08, 2.29, 2.42]}, "guest's Bader charge, e": -0.81, "guest's Bader volume, Å³": 12.5, "guest's moment, μB": -0.01, "change in the cell's moment, μB": -1.1, "quanta of the guest's vibrations across the path, meV": [41, 58], "relaxation volume, Å³": 25.1, "strain energy of the fixed cell, eV": 0.25, "atoms around the guest (x y z from it, Å)": "Fe -1.93 -0.15 0.50; Fe 1.93 -0.15 0.50; Fe 0.00 1.65 -1.19; Fe 0.00 -1.76 -1.11; Fe 0.00 1.36 1.84; Fe 0.00 -1.56 1.84; Fe 1.45 -0.09 -2.46; Fe -1.45 -0.09 -2.46; Fe 1.48 2.80 0.40; Fe -1.48 2.80 0.40; Fe 1.47 -3.00 0.41; Fe -1.47 -3.00 0.41; Fe -2.93 1.37 -1.06; Fe 2.93 1.37 -1.06"}, "path": {"about": "These hops can be repeated without end, with any steps between forms that differ by under 0.35 Å, which are taken to have no barrier and aren't listed. Energies here are RPBE's with the quicker settings, which can be 0.1 eV or more off, over form A, which is the lowest. A form with no energy wasn't fully relaxed in DFT, and its shape may be a learned potential's.", "forms": {"A": {"energy, eV": 0.0, "form": "The guest lies 1.43 Å from the nearest site, which is one of Fe.", "guest's nearest atoms' distances, Å": {"Fe": [2.0, 2.0, 2.14, 2.14, 2.14, 2.14]}}, "B": {"energy, eV": 0.11, "form": "The guest lies 1.47 Å from the nearest site, which is one of Fe.", "guest's nearest atoms' distances, Å": {"Fe": [1.99, 2.02, 2.02, 2.06, 2.45]}}}, "hops": [{"from": "A", "to": "B", "in which": "the guest moves 0.71 Å", "top, eV": 0.15}, {"from": "B", "to": "A", "in which": "the guest moves 0.71 Å", "top, eV": 0.15}]}, "notes_on_the_results": {"doubts": ["The fixed cell holds 0.28 eV of strain with the lowest interstitial, and in a larger one its energy would probably be lower by half of that or more.", "The fixed cell holds 0.25 eV of strain with the highest saddle, and in a larger one its energy would probably be lower by half of that or more."]}, "run_times": ["a perfect crystal, relaxed in r²SCAN in VASP, 2 runs (1 atoms): 82 to 92 s each on 32 vCPUs (AMD EPYC, Intel Xeon).", "a perfect crystal, relaxed in PBEsol in VASP, 2 runs (1 atoms): 87 to 93 s each on 32 vCPUs (AMD EPYC).", "a perfect crystal, relaxed in RPBE in VASP, 3 runs (1 atoms): 46 to 100 s each on 32 vCPUs (AMD EPYC, Intel Xeon).", "a reference gas, relaxed in r²SCAN in VASP, with its vibrations, 3 runs (2 atoms): 197 to 272 s each on 16 vCPUs (AMD EPYC).", "a reference gas, relaxed in PBEsol in VASP, with its vibrations, 3 runs (2 atoms): 118 to 195 s each on 16 vCPUs (AMD EPYC).", "a reference gas, relaxed in RPBE in VASP, with its vibrations, 3 runs (2 atoms): 90 to 118 s each on 16 vCPUs (AMD EPYC).", "single points in RPBE in VASP, with Bader charges by critic2, and RPBE's levels on the fine mesh, 5 runs (108 to 109 atoms): 3,296 to 9,766 s each on 32 vCPUs (AMD EPYC).", "a r²SCAN single point in VASP, on the coarse mesh, 5 runs (108 to 109 atoms): 4,501 to 7,649 s each on 16 vCPUs (AMD EPYC, Intel Xeon).", "a PBEsol single point in VASP, on the coarse mesh, 5 runs (108 to 109 atoms): 2,928 to 4,987 s each on 16 vCPUs (AMD EPYC, Intel Xeon).", "a search for forms and paths with the learned potential PET-OMat-S 1.0, which only proposes structures (109 atoms): 438 s on 8 vCPUs (Intel Xeon).", "a search for forms and paths with the learned potential PET-MAD-S 1.6, which only proposes structures (109 atoms): 107 s on 8 vCPUs (Intel Xeon).", "the choice of the next runs, with any further paths from the learned potential PET-OMat-S 1.0, 4 runs: 1 to 2 s each on 4 vCPUs (AMD EPYC, Intel Xeon).", "a RPBE single point in VASP, to screen a proposed structure, 4 runs (109 atoms): 1,604 to 2,333 s each on 16 vCPUs (AMD EPYC, Intel Xeon).", "a RPBE relaxation in VASP, with the guest's force constants, 2 runs (109 atoms): 3,556 to 6,663 s each on 32 vCPUs (AMD EPYC, Intel Xeon).", "a RPBE search for a saddle in VASP, with the guest's force constants and a descent to its ends, 2 runs (109 atoms): 8,380 to 9,129 s each on 32 vCPUs (AMD EPYC, Intel Xeon)."]}